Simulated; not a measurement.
{"formula": "MnAsO2At", "space_group": "P2_1/m", "property": "magnetic ground state among collinear orders", "method": {"name": "r²SCAN", "program": "dft", "known_error": "On insulators without a U in our tests, it told rightly whether a magnet has a net moment or is an antiferromagnet in 124 of 135, missed measured ordered moments by 0.4 μB on average, and gave an order to 9 of 22 that really have none."}, "notes": ["The moments are spins alone, and a site's is that within a sphere whose radius is about 0.4 of its atom's shortest bond.", "A label such as O1 counts that element's sites, in the structure's order.", "The values with spin–orbit coupling rest on a further run, with no atom moved and the spins started along c. All the others leave it out.", "Nearly all the compounds of At from which the hull is built are copies of like elements' compounds, so a missing competing phase is likelier than usual.", "Spin–orbit coupling, left out unless a result names it, is strong in At. In our r²SCAN tests it raised four astatides' formation energies by 0.2 eV per At atom, lowered KAtF₄'s by as much, and narrowed the astatides' gaps by up to 0.9 eV.", "With spin–orbit coupling a gap in r²SCAN is usually too narrow, so it needn't be nearer the real one than the gap without."], "caution": "Some of these results are doubtful; see the notes after them.", "structure": {"cell": {"a": 6.964, "b": 3.957, "c": 7.05, "beta": 104.56}, "sites": [["Mn", "2e", 0.1627, 0.25, 0.4279], ["As", "2e", 0.1243, 0.25, 0.9021], ["O", "2e", 0.9667, 0.25, 0.654], ["O", "2e", 0.9671, 0.25, 0.0847], ["At", "2e", 0.5539, 0.25, 0.2808]], "relaxed_in": "r²SCAN", "starting_structure": "a guess, made by putting other elements into another crystal's structure, with its cell estimated from like compounds, by learned potentials and a fit to DFT's volumes"}, "values": {"magnetic_order": "antiferromagnetic", "kind_of_order_is_decided_in_this_method": true, "net_moment_μB_per_formula_unit": 0.0, "site_moments_μB": {"Mn": [4.21, -4.21], "O1": [0.07, -0.07]}, "with_spin_orbit": {"sizes_of_spin_moments_μB": {"Mn": 4.2}}, "without_it_on_the_same_k_points": {"sizes_of_spin_moments_μB": {"Mn": 4.21}}, "list_of_orders": [{"order": "the ground state's order (spins opposed in none of the Mn–Mn pairs at 3.35 Å, all at 4.96 Å, none at 6.21 Å and all at 6.96 Å)", "energy_meV_per_magnetic_atom": -9.2}, {"order": "spins opposed in none of the Mn–Mn pairs at 3.35 Å, all at 4.96 Å, all at 6.21 Å and all at 6.96 Å", "energy_meV_per_magnetic_atom": -8.4}, {"order": "spins opposed in half of the Mn–Mn pairs at 3.35 Å, half at 4.96 Å, half at 6.21 Å and all at 6.96 Å", "energy_meV_per_magnetic_atom": -7.6}, {"order": "spins opposed in half of the Mn–Mn pairs at 3.35 Å, half at 4.96 Å, half at 6.21 Å and none at 6.96 Å", "energy_meV_per_magnetic_atom": -7.4}, {"order": "spins opposed in all of the Mn–Mn pairs at 3.35 Å, all at 4.96 Å, none at 6.21 Å and none at 6.96 Å", "energy_meV_per_magnetic_atom": -5.7}, {"order": "parallel spins", "energy_meV_per_magnetic_atom": 0}]}, "ground_state": {"method": "r²SCAN", "program": "dft", "energy_above_hull_meV_per_atom": 167}, "notes_on_the_results": {"notes": ["By their coarse meshes of k-points, the list's energies can be several meV off.", "Spins are parallel out to 3.96 Å, and opposed in all of the Mn–Mn pairs at 4.96 Å and in none at 6.21 Å. The spins form alternating (102) layers, 2.8 Å apart.", "This is the lowest state found from 17 collinear starts. The list's distances and energies, per Mn, are from rougher runs with fewer k-points, on the structure relaxed from parallel spins. With the full k-points, and relaxed only where that promised a gain, this state lies 9.1 meV per Mn below parallel spins. Relaxing this order promised next to no gain, so its structure is the one to which the parallel start relaxed. The list leaves out further states, from −5.1 up.", "By our own fit to the orders' energies, the couplings compete. So a non-collinear order, which this search leaves out, is likely to be lower.", "The ground state's band edges weren't searched for again with spin–orbit coupling, so its gap with that may be too wide.", "Without a U, the gap in r²SCAN of a compound with moments on an open d shell can be several times too narrow."]}}